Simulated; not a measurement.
{"material": "R-3m Ba₃P₂O₈(0001) on P6₃mc AlN(11-20)", "family": "junctions of semiconductors and insulators", "design": {"substrate": "AlN", "film": "Ba3P2O8", "fit": 1}, "method": "One abrupt interface between two stoichiometric slabs in vacuum, at 0 K, with the film strained to the substrate. Indices are on the axes of each space group's standard setting. Each crystal was relaxed beforehand in r²SCAN+rVV10 in VASP. The learned potential PET-MAD ranked its faces and endings, and with D3 chose the arrangement, and but for magnetic metals and some other magnets set the film's thinning and inner displacements and each slab's far face, which DFT holds as they are. r²SCAN+rVV10 in our DFT code (PAW, 480 eV, dipole correction) relaxed up to 6 Å on each side of the interface, and the same atoms of each slab alone, for up to three pairs of endings. The values are those of the pair with the highest work of separation less the cost of its two cuts, which is the potential's less what the bare slabs gain in DFT. Band edges are those of the unstrained bulk crystals in HSE06, plus any spin–orbit shift from r²SCAN in VASP, lined up by the atoms' potentials in each slab's middle, and followed to the interface along any field there.", "check_against_measurements": {"summary": "The valence offsets were compared with published measurements on 103 pairs, whatever face was measured, and the conduction offsets on 40, many of them derived from measured gaps. They were 0.91 and 0.93 eV off (root mean square). Half of the valence offsets were within 0.38 eV, but 19 missed by over 1 eV, and the worst by 3.9 eV. Sorted afterwards, those with a face that is said to be made neutral by a partly filled plane, or with a warning of a field, did no better than predicting no change, and those with a gap of over 6 eV were about 1.2 eV off. The work and the dipole are unchecked. About a fifth of the library was added after this comparison: most of its magnets, ordered alloys and semimetals, every crystal of over 24 atoms, and those with Pr, Nd or a noble gas.", "properties": {"valence offset": {"bar": "missed, with a mean error in a change of 0.92 eV, against a bar of 0.35 and 1.76 for predicting no change", "least_change_taken_as_resolved": "0.95 eV"}, "conduction offset": {"bar": "missed, with a mean error in a change of 0.70 eV, against a bar of 0.35 and 1.42 for predicting no change", "least_change_taken_as_resolved": "0.95 eV"}}}, "known_limit": "Our DFT code often warns that a k-mesh, which is shifted off Γ, lacks the crystal's symmetry. For 107 bulk crystals with that warning, the HSE06 gaps were within 0.1 eV of VASP's. Its effect on the slabs is untested.", "warnings": ["Nothing tests how far the two crystals would react in time, or whether this interface could be grown. Other faces, endings or oxygen contents can give very different values."], "substrate": {"formula": "AlN", "space_group": "P6_3mc", "lattice_lengths_A": [3.102, 3.102, 4.972], "face": "(11-20)", "cells_in_the_ending": 1, "outer_planes_before_relaxing": "Al₂N₂, Al₂N₂ at 1.6 Å", "on_the_relaxed_bare_face": "each element's outermost atom lies at a depth of 0.0 Å for N and 0.2 Å for Al", "hse06_gap_eV": 5.64, "r2scan_rvv10_gap_without_spin_orbit_coupling_eV": 4.88, "spin_orbit_coupling_included": false, "bare_ionisation_energy_eV": 6.85, "bare_electron_affinity_eV": 1.2}, "film": {"formula": "Ba3P2O8", "space_group": "R-3m", "lattice_lengths_A": [5.575, 5.575, 20.902], "face": "(0001)", "cells_in_the_ending": 1, "outer_planes_before_relaxing": "Ba, O₃ at 0.5 Å, P at 1.1 Å, BaO₂ at 2.6 Å", "on_the_relaxed_bare_face": "each element's outermost atom lies at a depth of 0.0 Å for Ba, 0.4 Å for O and 1.0 Å for P", "note": "The lattice lengths are the unstrained crystal's, and the bare levels the strained film's.", "hse06_gap_eV": 7.06, "r2scan_rvv10_gap_without_spin_orbit_coupling_eV": 5.98, "spin_orbit_coupling_included": true, "bare_ionisation_energy_eV": 5.27, "bare_electron_affinity_eV": -1.79}, "fit": "2 cells of Ba₃P₂O₈(0001) on 2 of AlN(11-20), with [1-210] along [1-100], in 53.4 Å² and 174 atoms; the film is strained by +3.0% and −3.6% in the plane and +0.6% along its normal", "values": {"valence_offset_eV": -1.77, "conduction_offset_eV": -0.35, "work_of_separation_J_per_m2": 0.66, "shortest_distance_across_A": 1.91, "interface_dipole_eV": -3.34, "alignment": "staggered (type II), with the lower conduction edge in Ba₃P₂O₈ and the higher valence edge in AlN"}, "standard_errors": {}, "definitions": {"valence_offset_eV": "The film's valence edge less the substrate's.", "conduction_offset_eV": "The film's conduction edge less the substrate's.", "work_of_separation_J_per_m2": "The energy to part the interface into two relaxed slabs, with the film still strained.", "shortest_distance_across_A": "The shortest distance between an atom of the substrate and one of the film.", "interface_dipole_eV": "How far joining raises the film's levels against the substrate's, from where a common vacuum level puts them."}, "search": ["the learned potential PET-MAD, with D3's dispersion, relaxed 32 placings, and has a work of separation of 0.77 J/m² for this one", "AlN ends, before relaxing and in one cell of its face, in Al₂N₂, Al₂N₂ at 1.6 Å", "Ba₃P₂O₈ ends, before relaxing and in one cell of its face, in Ba, O₃ at 0.5 Å, P at 1.1 Å, BaO₂ at 2.6 Å"], "other_endings": [], "bonding": "shortest distance across 1.91 Å (O–Al, the film's atom first); contacts within 1.17 times their covalent radii and 0.7 Å of both atoms' shortest: O–Al 3.7 per nm² at 1.91–1.98 Å, Ba–N 7.5 per nm² at 2.77–3.31 Å, Ba–Al 3.7 per nm² at 3.02–3.32 Å", "structure": {"cell_A": [[0.0, 5.372, 0.0], [-9.944, 0.0, 0.0], [0.0, 0.0, 51.84]], "symbols": "Al Al N N Al Al N N Al Al N N Al Al N N Al Al N N Al Al N N Al Al N N Al Al N N Al Al N N Al Al N N Al Al N N Al Al N N Al Al N N Al Al N N Al Al N N Al Al N N Al Al N N Al Al N N Al Al N N Al Al N N Al Al N N Al Al N N Al Al N N Al Al N N Ba O O O P O Ba O P O O O Ba Ba O O O P O Ba O P O O O Ba Ba O O O P O Ba O P O O O Ba Ba O O O P O Ba O P O O O Ba Ba O O O P O Ba O P O O O Ba Ba O O O P O Ba O P O O O Ba", "substrate_atoms": 96, "positions_from_the_learned_potential_A": [[-0.1, 0.73, 6.86], [-2.59, 4.64, 6.86], [-1.86, 0.9, 6.69], [-4.35, 4.48, 6.69], [-9.94, 3.57, 8.17], [-2.48, 1.8, 8.17], [-1.89, 3.58, 8.21], [-4.38, 1.79, 8.21], [-0.01, 0.89, 9.79], [-2.49, 4.48, 9.79], [-1.91, 0.91, 9.77], [-4.39, 4.47, 9.77], [-0.01, 3.58, 11.32], [-2.49, 1.79, 11.32], [-1.9, 3.58, 11.32], [-4.39, 1.79, 11.32], [-0.01, 0.9, 12.87], [-2.49, 4.48, 12.87], [-1.91, 0.9, 12.87], [-4.39, 4.48, 12.87], [-0.01, 3.58, 14.42], [-2.49, 1.79, 14.42], [-1.91, 3.58, 14.42], [-4.39, 1.79, 14.42], [-0.01, 0.9, 15.97], [-2.49, 4.48, 15.97], [-1.91, 0.9, 15.97], [-4.39, 4.48, 15.97], [-0.01, 3.58, 17.52], [-2.49, 1.79, 17.52], [-1.91, 3.58, 17.52], [-4.39, 1.79, 17.52], [-0.0, 0.88, 19.07], [-2.5, 4.47, 19.07], [-1.9, 0.88, 19.04], [-4.39, 4.48, 19.08], [-0.01, 3.56, 20.67], [-2.49, 1.78, 20.54], [-1.91, 3.57, 20.61], [-4.39, 1.8, 20.62], [-9.93, 0.86, 22.22], [-2.49, 4.48, 22.2], [-1.87, 0.85, 22.08], [-4.39, 4.52, 22.23], [-0.09, 3.41, 23.82], [-2.65, 1.96, 23.26], [-1.89, 3.52, 23.66], [-4.37, 1.89, 23.67], [-5.07, 0.73, 6.86], [-7.56, 4.64, 6.86], [-6.84, 0.9, 6.69], [-9.32, 4.48, 6.69], [-4.97, 3.57, 8.17], [-7.46, 1.8, 8.17], [-6.87, 3.58, 8.21], [-9.35, 1.79, 8.21], [-4.98, 0.89, 9.79], [-7.47, 4.48, 9.79], [-6.88, 0.91, 9.77], [-9.37, 4.47, 9.77], [-4.98, 3.58, 11.32], [-7.47, 1.79, 11.32], [-6.88, 3.58, 11.32], [-9.36, 1.79, 11.32], [-4.98, 0.9, 12.87], [-7.47, 4.48, 12.87], [-6.88, 0.9, 12.87], [-9.36, 4.48, 12.87], [-4.98, 3.58, 14.42], [-7.47, 1.79, 14.42], [-6.88, 3.58, 14.42], [-9.36, 1.79, 14.42], [-4.98, 0.9, 15.97], [-7.47, 4.48, 15.97], [-6.88, 0.9, 15.97], [-9.36, 4.48, 15.97], [-4.98, 3.58, 17.52], [-7.47, 1.79, 17.52], [-6.88, 3.58, 17.52], [-9.36, 1.79, 17.52], [-4.98, 0.9, 19.07], [-7.47, 4.48, 19.07], [-6.87, 0.9, 19.06], [-9.37, 4.46, 19.09], [-4.97, 3.6, 20.67], [-7.47, 1.82, 20.57], [-6.88, 3.61, 20.63], [-9.36, 1.77, 20.62], [-4.98, 0.93, 22.22], [-7.48, 4.54, 22.19], [-6.86, 0.94, 22.14], [-9.37, 4.44, 22.27], [-5.05, 3.61, 23.8], [-7.56, 2.09, 23.38], [-6.87, 3.7, 23.7], [-9.28, 1.74, 23.68], [-1.19, 5.25, 45.15], [-3.77, 1.13, 44.75], [-3.76, 4.0, 44.76], [-5.94, 5.25, 44.63], [-4.45, 5.25, 44.18], [-4.35, 5.24, 42.64], [-2.85, 2.57, 42.67], [-1.22, 5.25, 42.61], [-1.17, 5.25, 41.07], [-1.88, 4.0, 40.53], [-1.89, 1.13, 40.53], [-4.67, 2.56, 40.6], [-4.47, 5.25, 40.01], [-2.79, 2.57, 38.26], [-5.38, 3.81, 37.75], [-5.37, 1.31, 37.74], [-2.6, 5.26, 37.67], [-1.12, 5.25, 37.19], [-6.04, 2.56, 35.66], [-4.46, 5.25, 35.63], [-2.88, 2.56, 35.61], [-2.83, 2.56, 34.07], [-3.54, 1.31, 33.52], [-3.55, 3.82, 33.52], [-1.35, 2.56, 33.59], [-6.13, 2.56, 33.0], [-4.45, 5.25, 31.25], [-2.04, 3.81, 30.7], [-2.01, 1.29, 30.85], [-4.23, 2.54, 30.71], [-2.75, 2.52, 30.25], [-2.7, 2.36, 28.73], [-6.1, 2.53, 28.56], [-4.61, 4.62, 28.05], [-4.34, 5.25, 26.68], [-4.83, 4.26, 25.55], [-5.09, 1.19, 26.55], [-2.82, 0.03, 26.5], [-2.66, 2.65, 26.2], [-6.16, 2.56, 45.15], [-8.74, 3.82, 44.75], [-8.73, 1.31, 44.76], [-0.96, 2.56, 44.63], [-9.42, 2.56, 44.18], [-9.32, 2.56, 42.64], [-7.82, 5.25, 42.67], [-6.19, 2.56, 42.61], [-6.14, 2.56, 41.07], [-6.86, 1.31, 40.53], [-6.86, 3.82, 40.53], [-9.64, 5.24, 40.6], [-9.44, 2.56, 40.01], [-7.77, 5.25, 38.26], [-0.41, 1.13, 37.75], [-0.4, 3.99, 37.74], [-7.57, 2.57, 37.67], [-6.09, 2.56, 37.19], [-1.07, 5.25, 35.66], [-9.43, 2.56, 35.63], [-7.85, 5.25, 35.61], [-7.8, 5.25, 34.07], [-8.51, 4.0, 33.52], [-8.52, 1.13, 33.52], [-6.32, 5.24, 33.59], [-1.16, 5.25, 33.0], [-9.42, 2.57, 31.25], [-6.99, 1.15, 30.76], [-7.01, 4.01, 30.69], [-9.19, 5.29, 30.63], [-7.71, 5.29, 30.16], [-7.63, 0.0, 28.64], [-1.08, 5.33, 28.55], [-9.64, 3.1, 28.22], [-9.32, 2.62, 26.79], [-0.06, 1.29, 26.56], [-9.87, 3.69, 25.74], [-7.8, 2.56, 26.57], [-7.62, 5.28, 25.89]], "relaxed_positions_A": [[-0.1, 0.73, 6.86], [-2.59, 4.64, 6.86], [-1.86, 0.9, 6.69], [-4.35, 4.48, 6.69], [-9.94, 3.57, 8.17], [-2.48, 1.8, 8.17], [-1.89, 3.58, 8.21], [-4.38, 1.79, 8.21], [-0.01, 0.89, 9.79], [-2.49, 4.48, 9.79], [-1.91, 0.91, 9.77], [-4.39, 4.47, 9.77], [-0.01, 3.58, 11.32], [-2.49, 1.79, 11.32], [-1.9, 3.58, 11.32], [-4.39, 1.79, 11.32], [-0.01, 0.9, 12.87], [-2.49, 4.48, 12.87], [-1.91, 0.9, 12.87], [-4.39, 4.48, 12.87], [-0.01, 3.58, 14.42], [-2.49, 1.79, 14.42], [-1.91, 3.58, 14.42], [-4.39, 1.79, 14.42], [-0.01, 0.9, 15.97], [-2.49, 4.48, 15.97], [-1.91, 0.9, 15.97], [-4.39, 4.48, 15.97], [-0.01, 3.58, 17.52], [-2.49, 1.79, 17.52], [-1.91, 3.58, 17.52], [-4.39, 1.79, 17.52], [-0.0, 0.89, 19.08], [-2.5, 4.47, 19.07], [-1.9, 0.88, 19.04], [-4.4, 4.48, 19.09], [-0.01, 3.57, 20.68], [-2.49, 1.78, 20.55], [-1.92, 3.57, 20.63], [-4.39, 1.8, 20.63], [-9.93, 0.86, 22.23], [-2.49, 4.47, 22.21], [-1.87, 0.85, 22.09], [-4.39, 4.51, 22.26], [-0.09, 3.42, 23.84], [-2.65, 1.96, 23.27], [-1.9, 3.51, 23.69], [-4.37, 1.87, 23.71], [-5.07, 0.73, 6.86], [-7.56, 4.64, 6.86], [-6.84, 0.9, 6.69], [-9.32, 4.48, 6.69], [-4.97, 3.57, 8.17], [-7.46, 1.8, 8.17], [-6.87, 3.58, 8.21], [-9.35, 1.79, 8.21], [-4.98, 0.89, 9.79], [-7.47, 4.48, 9.79], [-6.88, 0.91, 9.77], [-9.37, 4.47, 9.77], [-4.98, 3.58, 11.32], [-7.47, 1.79, 11.32], [-6.88, 3.58, 11.32], [-9.36, 1.79, 11.32], [-4.98, 0.9, 12.87], [-7.47, 4.48, 12.87], [-6.88, 0.9, 12.87], [-9.36, 4.48, 12.87], [-4.98, 3.58, 14.42], [-7.47, 1.79, 14.42], [-6.88, 3.58, 14.42], [-9.36, 1.79, 14.42], [-4.98, 0.9, 15.97], [-7.47, 4.48, 15.97], [-6.88, 0.9, 15.97], [-9.36, 4.48, 15.97], [-4.98, 3.58, 17.52], [-7.47, 1.79, 17.52], [-6.88, 3.58, 17.52], [-9.36, 1.79, 17.52], [-4.98, 0.9, 19.08], [-7.47, 4.48, 19.07], [-6.87, 0.9, 19.06], [-9.37, 4.46, 19.1], [-4.98, 3.6, 20.68], [-7.47, 1.82, 20.57], [-6.88, 3.61, 20.64], [-9.36, 1.77, 20.63], [-4.98, 0.93, 22.24], [-7.48, 4.55, 22.2], [-6.86, 0.95, 22.15], [-9.37, 4.44, 22.28], [-5.05, 3.6, 23.83], [-7.57, 2.1, 23.39], [-6.87, 3.7, 23.71], [-9.28, 1.75, 23.71], [-1.18, 5.24, 45.12], [-3.76, 1.13, 44.73], [-3.76, 4.0, 44.73], [-5.93, 5.24, 44.6], [-4.45, 5.24, 44.15], [-4.35, 5.24, 42.61], [-2.84, 2.56, 42.64], [-1.21, 5.24, 42.59], [-1.17, 5.25, 41.05], [-1.88, 3.99, 40.5], [-1.89, 1.13, 40.51], [-4.66, 2.55, 40.57], [-4.47, 5.24, 39.98], [-2.79, 2.56, 38.24], [-5.37, 3.81, 37.72], [-5.37, 1.3, 37.72], [-2.59, 5.25, 37.65], [-1.11, 5.24, 37.16], [-6.04, 2.55, 35.63], [-4.46, 5.25, 35.61], [-2.87, 2.56, 35.58], [-2.82, 2.56, 34.05], [-3.54, 1.31, 33.49], [-3.54, 3.81, 33.5], [-1.35, 2.55, 33.56], [-6.12, 2.56, 32.97], [-4.45, 5.25, 31.23], [-2.04, 3.81, 30.71], [-2.01, 1.29, 30.85], [-4.23, 2.53, 30.73], [-2.74, 2.51, 30.25], [-2.7, 2.36, 28.74], [-6.1, 2.54, 28.56], [-4.59, 4.64, 28.12], [-4.34, 5.24, 26.73], [-4.84, 4.24, 25.61], [-5.09, 1.18, 26.58], [-2.82, 0.02, 26.53], [-2.65, 2.65, 26.21], [-6.15, 2.56, 45.12], [-8.73, 3.81, 44.73], [-8.73, 1.31, 44.73], [-0.96, 2.56, 44.6], [-9.42, 2.56, 44.15], [-9.32, 2.55, 42.61], [-7.82, 5.25, 42.64], [-6.18, 2.56, 42.59], [-6.14, 2.56, 41.05], [-6.85, 1.31, 40.5], [-6.86, 3.81, 40.51], [-9.63, 5.24, 40.57], [-9.44, 2.56, 39.98], [-7.76, 5.25, 38.24], [-0.4, 1.12, 37.72], [-0.39, 3.99, 37.72], [-7.56, 2.57, 37.65], [-6.08, 2.56, 37.16], [-1.06, 5.24, 35.63], [-9.43, 2.56, 35.61], [-7.84, 5.25, 35.58], [-7.79, 5.25, 34.05], [-8.51, 3.99, 33.49], [-8.52, 1.13, 33.5], [-6.32, 5.24, 33.56], [-1.15, 5.24, 32.97], [-9.42, 2.56, 31.23], [-6.99, 1.15, 30.76], [-7.01, 4.01, 30.7], [-9.19, 5.29, 30.63], [-7.71, 5.28, 30.16], [-7.62, -0.01, 28.64], [-1.08, 5.31, 28.54], [-9.63, 3.07, 28.27], [-9.32, 2.62, 26.83], [-0.05, 1.28, 26.58], [-9.87, 3.69, 25.79], [-7.8, 2.56, 26.6], [-7.6, 5.28, 25.89]], "largest_force_eV_per_A": 0.019}, "run_times": ["structure search with the learned potential PET-MAD and D3 (174 atoms): 484 s on 16 vCPUs (AMD EPYC).", "r²SCAN+rVV10 potentials and edges of a bulk crystal in our DFT code, 2 runs (4 to 13 atoms): 4 to 5 s each on 16 vCPUs (AMD EPYC).", "HSE06 band edges of a bulk crystal in our DFT code, 2 runs (4 to 13 atoms): 8 to 21 s each on 16 vCPUs (Intel Xeon).", "r²SCAN+rVV10 relaxation of a slab in our DFT code, 3 runs (78 to 174 atoms): 42 to 460 s each on 16 vCPUs (AMD EPYC, Intel Xeon).", "r²SCAN+rVV10 single point of a slab in our DFT code, 3 runs (78 to 174 atoms): 17 to 105 s each on 16 vCPUs (AMD EPYC)."]}